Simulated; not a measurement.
{"property": "how strain changes a point defect's energies", "host": "β-Si3N4", "formula": "Si3N4", "defect": "Ge on a site of Si paired with a vacancy of N", "symbol": "Ge_Si–v_N", "method": "Plane-wave PAW DFT, in a supercell of 168 sites with one k-point away from Γ, Gaussian smearing of 0.01 eV and no symmetry, at 0 K and without vibrations, dispersion or spin–orbit coupling. Each charge starts from its own lowest site, structure and spin, which a search of many sites, rebonded shapes and random moves had found in r²SCAN and HSE06, without strain and with an older build. HSE06 relaxed the atoms to 0.005 eV/Å without strain, and to 0.01 at each strain of the series. DD-r²SCAN and r²SCAN each moved the atoms again, without strain. Each method has its own lattice and elastic constants, and its cutoff's middle is 510 eV in HSE06, 570 eV in DD-r²SCAN and 570 eV in r²SCAN. DD-r²SCAN is a dielectric-dependent global hybrid on r²SCAN, whose 24.8% of exact exchange is the inverse of r²SCAN's optical permittivity. Each relaxed cell was searched for lower electronic states, with an open shell's net spin held. A strained one starts from the unstrained structure and magnetic order, so another form may come lower under strain. Dipoles come from the stress less the perfect supercell's, averaged over the defect's own symmetry. Charged formation energies have Kumagai and Oba's correction, with r²SCAN's static permittivity and its slope in the strain. Their dipoles take the band edge's own slope, in place of the program's estimated offset.", "known_error": "Against measurements, and as a share of their mean size, HSE06 missed the volumes of 12 dopants in Si, Ge, GaAs and diamond by 20% on average, the pressure shifts of 16 levels in Si, Ge, GaAs and InP by 19%, and the traceless dipoles of 6 defects in Si and diamond by 26%, with every clear sign right. Most of those levels' shifts are largely the band's own. No other host was checked, and so no oxide or nitride.", "definitions": "Strain and stress are positive in tension. The conventional cell's a lies along x and its b in the plane of x and y, and tensors are listed as xx, yy, zz, yz, xz and xy. The elastic dipole is minus the formation energy's slope in the strain, with the atoms' chemical potentials fixed. The relaxation volume is that energy's slope in the pressure, where 1 Å³ is 6.24 meV/GPa. It's the crystal's change of volume at a fixed number of sites. An atom's listed neighbours are only its nearest, and may leave out bonds that are over about a tenth longer. So these volumes and the series leave out the new site that a vacancy's atom may take elsewhere, which its formation volume and enthalpy would include. A charged defect's values depend on where its electrons go, and have the Fermi level tied to the valence band's top unless they name the conduction band. Where a strain splits either edge, dipoles and slopes take its mean, while the series takes the highest valence state and the lowest conduction one. Under biaxial strain the crystal is a film on the named plane with a free face, and under uniaxial stress a bar along the named direction with free sides, both by linear elasticity. Slopes are for the printed orientation under each equivalent plane or direction. The series takes at each sign the one that lowers the energy most, as if the defect could turn. Each charge is oriented and turned by itself, so the difference of two charges' printed slopes needn't be a level's. The values hold only for the printed form and its copies under the host's symmetry. Any form on an unlike site or along an unlike bond wasn't strained, though it can lie close in energy and have slopes of the other sign.", "notes": ["By the search it can also take the charge -3, -2 and +3, at which it wasn't strained.", "All the methods share a supercell and k-point that needn't have the host's symmetry. Where an unpaired electron has nearly equal orbitals to choose from, that can pick one or turn the dipole.", "At a biaxial strain of +1% in HSE06, the charge -1 may have changed its form, as an atom moved 0.30 Å and its energy is 16 meV lower than the stresses account for.", "At a biaxial strain of +2% in HSE06, the charge -1 may have changed its form, as an atom moved 0.35 Å."], "host_crystal": {"space_group": "P6_3/m", "a_b_c_Å": {"HSE06": [7.598, 7.598, 2.903], "DD-r²SCAN": [7.566, 7.566, 2.892], "r²SCAN": [7.605, 7.605, 2.906]}, "volume_per_atom_Å3": {"HSE06": 10.36, "DD-r²SCAN": 10.24, "r²SCAN": 10.4}, "bulk_modulus_GPa": {"HSE06": 257, "DD-r²SCAN": 269, "r²SCAN": 254}, "elastic_constants_in_HSE06_GPa": {"C11": 439, "C12": 199, "C13": 116, "C33": 571, "C44": 109, "C66": 120}, "band_gap_eV": {"HSE06": 5.78, "DD-r²SCAN": 7.01, "r²SCAN": 4.99}, "gap_under_pressure_meV_per_GPa": {"HSE06": 13.8, "DD-r²SCAN": 14.1, "r²SCAN": 14.4}, "dipole_to_add_per_unit_charge_for_the_conduction_band_in_HSE06_eV": [-4.3, -4.3, 21.1, 0.0, 0.0, 0.0]}, "states": [{"charge": 1, "net_spin_μB": 0, "structure_in_HSE06": {"point_group_within_0.1_Å": "1", "in_words": "One Ge has 3 N at 1.85 to 1.89 Å, and lies 0.25 Å from a site of Si, which in the perfect crystal has 4 neighbours at a mean 1.73 Å. One Si lies between the sites, with 3 N at 1.68 to 1.70 Å and 1 N at 1.93 Å. A site of N, which in the perfect crystal has 3 neighbours at a mean 1.73 Å, is empty, with 1 Ge at 1.50 Å and 1 Si at 1.71 Å from its middle. A site of Si, which in the perfect crystal has 4 neighbours at a mean 1.73 Å, is empty, with 3 N at 1.75 to 1.80 Å from its middle.", "nearest_atoms_Å": ["Ge -0.12 1.74 -0.91", "Si 0.12 -1.75 0.30", "N -1.55 -1.60 0.31", "N 0.94 -1.39 -1.14", "N 0.95 -1.38 1.74", "Si -0.11 1.86 1.69", "N -1.55 2.89 -1.13", "N 1.33 2.87 -1.11", "N -0.07 0.82 -2.55", "N -0.06 -3.67 0.30"]}, "Bader_charges_and_volumes_in_HSE06": "Ge +1.51 e and 13.8 Å³; Si +3.16 e and 3.4 Å³; the perfect host's N -2.39 e and 15.7 Å³; the perfect host's Si +3.19 e and 3.2 Å³", "elastic_dipole_eV": {"HSE06": [12.8, 3.3, -8.5, 0.5, 0.2, 5.1], "DD-r²SCAN": [13.2, 3.3, -9.0, 0.5, 0.2, 5.4], "r²SCAN": [12.8, 3.3, -7.6, 0.5, 0.2, 5.2]}, "relaxation_volume_Å3": {"HSE06": 1.8, "DD-r²SCAN": 1.7, "r²SCAN": 2.0}, "relaxation_volume_with_the_Fermi_level_at_the_conduction_band_Å3": {"HSE06": 4.0, "DD-r²SCAN": 4.0, "r²SCAN": 4.3}, "slopes_of_the_formation_energy": {"meV_per_%_of_biaxial_strain": {"(0 0 1)": {"HSE06": -195, "DD-r²SCAN": -201, "r²SCAN": -191}}, "meV_per_%_of_strain_under_uniaxial_stress": {"[1 0 0]": {"HSE06": -124, "DD-r²SCAN": -128, "r²SCAN": -123}, "[1 1 0]": {"HSE06": -85, "DD-r²SCAN": -89, "r²SCAN": -85}, "[0 1 0]": {"HSE06": 40, "DD-r²SCAN": 44, "r²SCAN": 42}}}}, {"charge": 0, "net_spin_μB": 1, "structure_in_HSE06": {"point_group_within_0.04_Å": "m", "in_words": "One Ge has 3 N at 1.90 to 1.95 Å, and lies 0.46 Å from a site of Si, which in the perfect crystal has 4 neighbours at a mean 1.73 Å. A site of N, which in the perfect crystal has 3 neighbours at a mean 1.73 Å, is empty, with 1 Ge at 1.28 Å and 2 Si at 1.82 to 1.83 Å from its middle. The largest moments, in μB, are 0.26 on Si, 0.20 on Si and 0.12 on Ge.", "nearest_atoms_Å": ["Ge 0.60 0.22 0.00", "Si -2.00 0.94 0.00", "Si -0.72 -2.04 0.00", "N 1.76 -0.07 1.48", "N 1.76 -0.07 -1.48", "N 0.74 2.17 0.00"]}, "Bader_charges_and_volumes_in_HSE06": "Ge +1.47 e and 11.6 Å³", "elastic_dipole_eV": {"HSE06": [-3.3, 6.9, 1.7, 0.0, 0.0, -6.2], "DD-r²SCAN": [-3.4, 6.9, 1.8, 0.0, 0.0, -6.5], "r²SCAN": [-2.8, 7.3, 2.0, 0.0, 0.0, -6.1]}, "relaxation_volume_Å3": {"HSE06": 1.1, "DD-r²SCAN": 1.1, "r²SCAN": 1.4}, "slopes_of_the_formation_energy": {"meV_per_%_of_biaxial_strain": {"(0 0 1)": {"HSE06": -30, "DD-r²SCAN": -28, "r²SCAN": -37}}, "meV_per_%_of_strain_under_uniaxial_stress": {"[1 0 0]": {"HSE06": 64, "DD-r²SCAN": 65, "r²SCAN": 62}, "[1 1 0]": {"HSE06": 31, "DD-r²SCAN": 36, "r²SCAN": 29}, "[0 1 0]": {"HSE06": -121, "DD-r²SCAN": -125, "r²SCAN": -122}}}}, {"charge": -1, "net_spin_μB": 0, "structure_in_HSE06": {"point_group_within_0.1_Å": "1", "in_words": "One Ge has 3 N at 1.85 to 1.91 Å, and lies 0.20 Å from a site of Si, which in the perfect crystal has 4 neighbours at a mean 1.73 Å. A site of N, which in the perfect crystal has 3 neighbours at a mean 1.73 Å, is empty, with 1 Si at 1.38 Å, 1 Ge at 1.63 Å and 1 Si at 1.67 Å from its middle. The host's other largest moves are Si by 0.38 Å.", "nearest_atoms_Å": ["Ge 0.04 -0.38 -0.72", "Si -0.20 1.75 0.84", "Si -0.01 -0.33 2.23", "N -0.03 0.42 -2.39", "N 1.44 -1.64 -0.80", "N -1.44 -1.59 -0.75"]}, "Bader_charges_and_volumes_in_HSE06": "Ge +1.25 e and 12.9 Å³", "elastic_dipole_eV": {"HSE06": [-1.9, -8.9, 15.8, 3.9, -1.4, -2.4], "DD-r²SCAN": [-2.1, -9.4, 16.5, 4.1, -1.4, -2.5], "r²SCAN": [-1.4, -8.4, 16.1, 4.0, -1.3, -2.5]}, "relaxation_volume_Å3": {"HSE06": 0.7, "DD-r²SCAN": 0.7, "r²SCAN": 1.0}, "relaxation_volume_with_the_Fermi_level_at_the_conduction_band_Å3": {"HSE06": -1.5, "DD-r²SCAN": -1.6, "r²SCAN": -1.3}, "slopes_of_the_formation_energy": {"meV_per_%_of_biaxial_strain": {"(0 0 1)": {"HSE06": 172, "DD-r²SCAN": 182, "r²SCAN": 162}}, "meV_per_%_of_strain_under_uniaxial_stress": {"[1 0 0]": {"HSE06": 0, "DD-r²SCAN": 0, "r²SCAN": -3}, "[1 1 0]": {"HSE06": 104, "DD-r²SCAN": 110, "r²SCAN": 102}, "[0 1 0]": {"HSE06": 45, "DD-r²SCAN": 47, "r²SCAN": 41}}}}], "levels": [{"transition": "(+1/0)", "notes": ["These charges' lowest forms are different centres, on unlike sites, along unlike axes or with their parts exchanged. So this level and its shifts hold only if the defect can move from one to the other."], "above_the_valence_band_eV": {"HSE06": 2.71, "DD-r²SCAN": 3.2, "r²SCAN": 1.95}, "growth_of_its_distance_from_the_valence_band_meV_per_GPa": {"HSE06": -5, "DD-r²SCAN": -4, "r²SCAN": -4}, "growth_of_its_distance_from_the_conduction_band_meV_per_GPa": {"HSE06": 18, "DD-r²SCAN": 18, "r²SCAN": 19}}, {"transition": "(0/-1)", "notes": ["These charges' lowest forms are different centres, on unlike sites, along unlike axes or with their parts exchanged. So this level and its shifts hold only if the defect can move from one to the other."], "above_the_valence_band_eV": {"HSE06": 2.96, "DD-r²SCAN": 3.64, "r²SCAN": 2.41}, "growth_of_its_distance_from_the_valence_band_meV_per_GPa": {"HSE06": -2, "DD-r²SCAN": -2, "r²SCAN": -2}, "growth_of_its_distance_from_the_conduction_band_meV_per_GPa": {"HSE06": 16, "DD-r²SCAN": 16, "r²SCAN": 17}}], "agreement_of_the_methods": "Each of the defect's volumes and slopes has 3 methods. Of the 19 that aren't close to zero, they agree on every sign, and their range is a median 8% of the largest size. They agree on the order of the charges' volumes.", "series_in_HSE06": {"hydrostatic_pressure": {"volume_change_%": [-1.5, 0.0, 1.5], "pressure_GPa": [3.96, 0.0, -3.74], "band_gap_eV": [5.837, 5.784, 5.731], "charge_+1": {"change_in_formation_energy_meV": [37, 0, -51], "the_same_at_the_conduction_band_meV": [90, 0, -104], "mean_distance_from_Ge_to_its_3_nearest_N_Å": [1.854, 1.863, 1.871], "mean_distance_from_an_empty_site_of_N_to_its_neighbours_less_any_that_has_left_its_site_Å": [1.582, 1.602, 1.622]}, "charge_0": {"change_in_formation_energy_meV": [20, 0, -33], "mean_distance_from_Ge_to_its_3_nearest_N_Å": [1.909, 1.919, 1.929], "mean_distance_from_an_empty_site_of_N_to_its_neighbours_Å": [1.622, 1.642, 1.662]}, "charge_-1": {"change_in_formation_energy_meV": [11, 0, -25], "mean_distance_from_Ge_to_its_3_nearest_N_Å": [1.871, 1.882, 1.894], "mean_distance_from_an_empty_site_of_N_to_its_neighbours_Å": [1.543, 1.559, 1.576]}, "(+1/0)_between_different_centres_above_the_valence_band_eV": [2.691, 2.708, 2.726], "(0/-1)_between_different_centres_above_the_valence_band_eV": [2.952, 2.961, 2.969]}, "biaxial_strain_on_(0 0 1)": {"strain_%": [-2.0, -1.0, 0.0, 1.0, 2.0], "stress_GPa": [-12.24, -6.02, 0.0, 5.8, 11.34], "volume_change_per_unit_strain": 1.59, "band_gap_eV": [5.433, 5.61, 5.784, 5.918, 5.763], "rise_of_the_valence_top_beyond_its_mean_slope_meV": [2, 1, 0, 1, 4], "charge_+1": {"change_in_formation_energy_meV": [302, 173, 0, -214, -464], "the_same_at_the_conduction_band_meV": [-49, -1, 0, -80, -485], "mean_distance_from_Ge_to_its_3_nearest_N_Å": [1.847, 1.854, 1.863, 1.871, 1.88], "mean_distance_from_an_empty_site_of_N_to_its_neighbours_less_any_that_has_left_its_site_Å": [1.565, 1.584, 1.602, 1.62, 1.639]}, "charge_0": {"change_in_formation_energy_meV": [-12, 12, 0, -48, -136], "mean_distance_from_Ge_to_its_3_nearest_N_Å": [1.898, 1.908, 1.919, 1.929, 1.939], "mean_distance_from_an_empty_site_of_N_to_its_neighbours_Å": [1.586, 1.613, 1.642, 1.673, 1.709]}, "charge_-1": {"change_in_formation_energy_meV": [-388, -184, 0, 30, -80], "mean_distance_from_Ge_to_its_3_nearest_N_Å": [1.855, 1.868, 1.882, 1.891, 1.899], "mean_distance_from_an_empty_site_of_N_to_its_neighbours_Å": [1.533, 1.545, 1.559, 1.59, 1.608]}, "(+1/0)_between_different_centres_above_the_valence_band_eV": [2.394, 2.546, 2.708, 2.874, 3.037], "(0/-1)_between_different_centres_above_the_valence_band_eV": [2.585, 2.766, 2.961, 3.04, 3.017], "notes": ["At +2%, the two levels of the charge 0 are in reverse order, so these forms give it no stable range there, though another of its centres might."]}, "uniaxial_stress_along_[1 0 0]_unless_another_is_named": {"strain_%": [-1.0, 0.0, 1.0], "stress_GPa": [-3.38, 0.0, 3.43], "volume_change_per_unit_strain": 0.46, "band_gap_eV": [5.732, 5.784, 5.831], "charge_+1": {"direction": ["[0 1 0]", null, "[1 0 0]"], "change_in_formation_energy_meV": [-45, 0, -122], "the_same_at_the_conduction_band_meV": [-97, 0, -75], "mean_distance_from_Ge_to_its_3_nearest_N_Å": [1.86, 1.863, 1.865], "mean_distance_from_an_empty_site_of_N_to_its_neighbours_less_any_that_has_left_its_site_Å": [1.594, 1.602, 1.601]}, "charge_0": {"direction": ["[1 0 0]", null, "[0 1 0]"], "change_in_formation_energy_meV": [-77, 0, -126], "mean_distance_from_Ge_to_its_3_nearest_N_Å": [1.916, 1.919, 1.923], "mean_distance_from_an_empty_site_of_N_to_its_neighbours_Å": [1.631, 1.642, 1.652]}, "charge_-1": {"direction": ["[1 1 0]", null, "[1 0 0]"], "change_in_formation_energy_meV": [-106, 0, -6], "mean_distance_from_Ge_to_its_3_nearest_N_Å": [1.878, 1.882, 1.886], "mean_distance_from_an_empty_site_of_N_to_its_neighbours_Å": [1.552, 1.559, 1.558]}, "(+1/0)_between_different_centres_above_the_valence_band_eV": [2.676, 2.708, 2.704], "(0/-1)_between_different_centres_above_the_valence_band_eV": [2.932, 2.961, 3.081]}}, "run_times": ["HSE06 relaxation and search for lower states of the perfect supercell, in the DFT code (168 atoms): 25 s on one H200.", "HSE06 relaxation and search for lower states, in the DFT code, 4 runs (167 atoms): 24 to 30 s each on one H100.", "HSE06 relaxations and searches for lower states under strain of the perfect supercell, in the DFT code, 4 runs (168 atoms): 36 to 72 s each on one H200.", "HSE06 relaxations and searches for lower states under strain, in the DFT code, 3 runs (167 atoms): 136 to 164 s each on one H100.", "HSE06 relaxations and searches for lower states under strain of the perfect supercell, in the DFT code (168 atoms): 38 s on one H100.", "DD-r²SCAN relaxation and search for lower states of the perfect supercell, in the DFT code (168 atoms): 33 s on one H100.", "DD-r²SCAN relaxation and search for lower states, in the DFT code, 3 runs (167 atoms): 35 to 41 s each on one H100.", "r²SCAN relaxation and search for lower states of the perfect supercell, in the DFT code (168 atoms): 95 s on 8 vCPUs (AMD EPYC).", "r²SCAN relaxation and search for lower states, in the DFT code, 3 runs (167 atoms): 148 to 423 s each on 8 vCPUs (AMD EPYC, Intel Xeon)."]}